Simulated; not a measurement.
{"material": "F-43m BeTe(100) on I-42d CuInTe₂(001)", "family": "junctions of semiconductors and insulators", "design": {"substrate": "CuInTe2", "film": "BeTe", "fit": 1}, "method": "One abrupt interface between two stoichiometric slabs in vacuum, at 0 K, with the film strained to the substrate. Indices are on the axes of each space group's standard setting. Each crystal was relaxed beforehand in r²SCAN+rVV10 in VASP. The learned potential PET-MAD ranked its faces and endings, and with D3 chose the arrangement, and but for magnetic metals and some other magnets set the film's thinning and inner displacements and each slab's far face, which DFT holds as they are. r²SCAN+rVV10 in our DFT code (PAW, 480 eV, dipole correction) relaxed up to 6 Å on each side of the interface, and the same atoms of each slab alone, for up to three pairs of endings. The values are those of the pair with the highest work of separation less the cost of its two cuts, which is the potential's less what the bare slabs gain in DFT. Band edges are those of the unstrained bulk crystals in HSE06, plus any spin–orbit shift from r²SCAN in VASP, lined up by the atoms' potentials in each slab's middle, and followed to the interface along any field there.", "check_against_measurements": {"summary": "The valence offsets were compared with published measurements on 103 pairs, whatever face was measured, and the conduction offsets on 40, many of them derived from measured gaps. They were 0.91 and 0.93 eV off (root mean square). Half of the valence offsets were within 0.38 eV, but 19 missed by over 1 eV, and the worst by 3.9 eV. Sorted afterwards, those with a face that is said to be made neutral by a partly filled plane, or with a warning of a field, did no better than predicting no change, and those with a gap of over 6 eV were about 1.2 eV off. The work and the dipole are unchecked. About a fifth of the library was added after this comparison: most of its magnets, ordered alloys and semimetals, every crystal of over 24 atoms, and those with Pr, Nd or a noble gas.", "properties": {"valence offset": {"bar": "missed, with a mean error in a change of 0.92 eV, against a bar of 0.35 and 1.76 for predicting no change", "least_change_taken_as_resolved": "0.95 eV"}, "conduction offset": {"bar": "missed, with a mean error in a change of 0.70 eV, against a bar of 0.35 and 1.42 for predicting no change", "least_change_taken_as_resolved": "0.95 eV"}}}, "known_limit": "Our DFT code often warns that a k-mesh, which is shifted off Γ, lacks the crystal's symmetry. For 107 bulk crystals with that warning, the HSE06 gaps were within 0.1 eV of VASP's. Its effect on the slabs is untested.", "warnings": ["Nothing tests how far the two crystals would react in time, or whether this interface could be grown. Other faces, endings or oxygen contents can give very different values."], "caution": "Some of these results are doubtful; see the notes after them.", "substrate": {"formula": "CuInTe2", "space_group": "I-42d", "lattice_lengths_A": [6.209, 6.209, 12.407], "face": "(001)", "cells_in_the_ending": 1, "outer_planes_before_relaxing": "Te, CuIn at 1.6 Å (the cut goes through a plane of Te₂, and leaves it partly filled, with Te)", "on_the_relaxed_bare_face": "each element's outermost atom lies at a depth of 0.0 Å for Te, 2.0 Å for Cu and 2.1 Å for In", "hse06_gap_eV": 0.83, "r2scan_rvv10_gap_without_spin_orbit_coupling_eV": 0.46, "spin_orbit_coupling_included": true, "bare_ionisation_energy_eV": 5.65, "bare_electron_affinity_eV": 4.81}, "film": {"formula": "BeTe", "space_group": "F-43m", "lattice_lengths_A": [5.645, 5.645, 5.645], "face": "(100)", "cells_in_the_ending": 2, "outer_planes_before_relaxing": "Te, Be₂ at 1.4 Å, Te₂ at 2.8 Å", "on_the_relaxed_bare_face": "each element's outermost atom lies at a depth of 0.0 Å for Te and 1.8 Å for Be", "note": "The lattice lengths are the unstrained crystal's, and the bare levels the strained film's.", "hse06_gap_eV": 2.38, "r2scan_rvv10_gap_without_spin_orbit_coupling_eV": 2.3, "spin_orbit_coupling_included": true, "bare_ionisation_energy_eV": 6.36, "bare_electron_affinity_eV": 3.97}, "fit": "10 cells of BeTe(100) on 4 of CuInTe₂(001), with [012] along [100], in 154.2 Å² and 268 atoms; the film is strained by −1.6% and −1.6% in the plane and +1.4% along its normal", "values": {"valence_offset_eV": -0.24, "conduction_offset_eV": 1.31, "work_of_separation_J_per_m2": 1.09, "shortest_distance_across_A": 2.38, "interface_dipole_eV": 0.47, "alignment": "straddling (type I), with the lower conduction edge in CuInTe₂ and the higher valence edge in CuInTe₂"}, "standard_errors": {}, "definitions": {"valence_offset_eV": "The film's valence edge less the substrate's.", "conduction_offset_eV": "The film's conduction edge less the substrate's.", "work_of_separation_J_per_m2": "The energy to part the interface into two relaxed slabs, with the film still strained.", "shortest_distance_across_A": "The shortest distance between an atom of the substrate and one of the film.", "interface_dipole_eV": "How far joining raises the film's levels against the substrate's, from where a common vacuum level puts them."}, "search": ["the learned potential PET-MAD, with D3's dispersion, relaxed 64 placings of 2 pairs of endings, and has a work of separation of 1.00 J/m² for this one", "CuInTe₂ ends, before relaxing and in one cell of its face, in Te, CuIn at 1.6 Å (the cut goes through a plane of Te₂, and leaves it partly filled, with Te)", "BeTe(100) is made neutral by a partly filled outer plane, and ends, before relaxing and in 2 cells of its face, in Te, Be₂ at 1.4 Å, Te₂ at 2.8 Å"], "other_endings": ["in the same DFT with BeTe ending in Be, Te₂ at 1.4 Å, Be₂ at 2.8 Å, which ranks 0.55 J/m² behind: valence offset −0.02 eV, conduction offset +1.53 eV, dipole +0.11 eV and work of separation 0.49 J/m², with a bare ionisation energy of 5.78 eV for BeTe and Be–Cu nearest across (its joined cell's furthest atom, of In, moved 3.80 Å; less sure, for a field in a slab, next to no gap in the joined cell, a rearranged joined cell, a rearranged bare slab and the start of a reaction or of mixing)"], "bonding": "shortest distance across 2.38 Å (Be–Te, the film's atom first); contacts within 1.17 times their covalent radii and 0.7 Å of both atoms' shortest: Be–Te 5.2 per nm² at 2.38–2.53 Å, Te–Cu 1.9 per nm² at 2.54–2.64 Å, Be–In 0.6 per nm² at 2.63 Å, Te–In 1.9 per nm² at 2.72–3.01 Å, Te–Te 0.6 per nm² at 2.95 Å", "structure": {"cell_A": [[12.418, 0.0, 0.0], [0.0, 12.418, 0.0], [0.0, 0.0, 60.48]], "symbols": "Te Cu In Te Te Cu In Te Te Cu In Te Te Cu In Te Te Cu In Te Te Cu In Te Te Cu In Te Te Cu In Te Te Cu In Te Te Cu In Te Te Cu In Te Te Cu In Te Te Cu In Te Te Cu In Te Te Cu In Te Te Cu In Te Te Cu In Te Te Cu In Te Te Cu In Te Te Cu In Te Te Cu In Te Te Cu In Te Te Cu In Te Te Cu In Te Te Cu In Te Te Cu In Te Te Cu In Te Te Cu In Te Te Cu In Te Te Cu In Te Te Cu In Te Te Cu In Te Te Be Be Te Te Be Be Te Te Be Be Te Te Be Be Te Te Be Be Te Te Be Be Te Te Be Be Te Te Be Be Te Te Be Be Te Te Be Be Te Te Be Be Te Te Be Be Te Te Be Be Te Te Be Be Te Te Be Be Te Te Be Be Te Te Be Be Te Te Be Be Te Te Be Be Te Te Be Be Te Te Be Be Te Te Be Be Te Te Be Be Te Te Be Be Te Te Be Be Te Te Be Be Te Te Be Be Te Te Be Be Te Te Be Be Te Te Be Be Te Te Be Be Te Te Be Be Te Te Be Be Te Te Be Be Te Te Be Be Te", "substrate_atoms": 128, "positions_from_the_learned_potential_A": [[1.67, 4.45, 7.42], [6.7, 3.67, 9.45], [2.63, 5.71, 9.54], [4.74, 4.44, 10.91], [1.56, 1.75, 10.86], [3.12, 3.09, 12.43], [6.21, 6.25, 12.48], [4.44, 1.55, 14.0], [1.76, 4.66, 14.0], [3.1, 6.21, 15.55], [6.21, 3.1, 15.55], [1.55, 1.34, 17.1], [4.66, 4.87, 17.1], [6.21, 6.21, 18.66], [3.1, 3.1, 18.66], [1.34, 4.66, 20.21], [4.87, 1.55, 20.21], [6.21, 3.1, 21.76], [3.1, 6.21, 21.76], [4.66, 4.44, 23.31], [1.55, 1.76, 23.31], [3.1, 3.1, 24.86], [6.21, 6.21, 24.86], [4.44, 1.55, 26.41], [1.76, 4.66, 26.41], [3.1, 6.22, 27.97], [6.15, 3.21, 28.11], [1.8, 1.54, 29.44], [4.81, 5.21, 29.59], [0.21, 0.41, 31.08], [2.14, 4.32, 30.59], [3.67, 3.31, 32.99], [1.67, 10.66, 7.42], [6.7, 9.88, 9.45], [2.63, 11.92, 9.54], [4.74, 10.65, 10.91], [1.56, 7.95, 10.86], [3.12, 9.3, 12.43], [6.21, 0.04, 12.48], [4.44, 7.76, 14.0], [1.76, 10.87, 14.0], [3.1, 12.42, 15.55], [6.21, 9.31, 15.55], [1.55, 7.55, 17.1], [4.66, 11.08, 17.1], [6.21, 12.42, 18.66], [3.1, 9.31, 18.66], [1.34, 10.87, 20.21], [4.87, 7.76, 20.21], [6.21, 9.31, 21.76], [3.1, 12.42, 21.76], [4.66, 10.65, 23.31], [1.55, 7.97, 23.31], [3.1, 9.31, 24.86], [6.21, 12.42, 24.86], [4.44, 7.76, 26.41], [1.76, 10.87, 26.41], [3.15, 12.38, 27.96], [6.28, 9.23, 28.01], [1.3, 7.52, 29.32], [4.37, 10.72, 29.51], [12.3, 5.69, 30.46], [2.59, 9.18, 31.22], [5.99, 8.81, 32.72], [7.88, 4.45, 7.42], [0.49, 3.67, 9.45], [8.84, 5.71, 9.54], [10.95, 4.44, 10.91], [7.77, 1.75, 10.86], [9.33, 3.09, 12.43], [0.0, 6.25, 12.48], [10.65, 1.55, 14.0], [7.97, 4.66, 14.0], [9.31, 6.21, 15.55], [12.42, 3.1, 15.55], [7.76, 1.34, 17.1], [10.87, 4.87, 17.1], [12.42, 6.21, 18.66], [9.31, 3.1, 18.66], [7.55, 4.66, 20.21], [11.08, 1.55, 20.21], [12.42, 3.1, 21.76], [9.31, 6.21, 21.76], [10.87, 4.44, 23.31], [7.76, 1.76, 23.31], [9.31, 3.1, 24.86], [12.42, 6.21, 24.86], [10.65, 1.55, 26.41], [7.97, 4.66, 26.41], [9.5, 6.06, 27.96], [12.4, 3.09, 27.97], [7.67, 1.3, 29.63], [10.47, 4.29, 29.49], [5.73, 0.07, 30.64], [7.98, 1.87, 32.52], [1.16, 11.16, 32.74], [7.88, 10.66, 7.42], [0.49, 9.88, 9.45], [8.84, 11.92, 9.54], [10.95, 10.65, 10.91], [7.77, 7.95, 10.86], [9.33, 9.3, 12.43], [0.0, 0.04, 12.48], [10.65, 7.76, 14.0], [7.97, 10.87, 14.0], [9.31, 12.42, 15.55], [12.42, 9.31, 15.55], [7.76, 7.55, 17.1], [10.87, 11.08, 17.1], [12.42, 12.42, 18.66], [9.31, 9.31, 18.66], [7.55, 10.87, 20.21], [11.08, 7.76, 20.21], [12.42, 9.31, 21.76], [9.31, 12.42, 21.76], [10.87, 10.65, 23.31], [7.76, 7.97, 23.31], [9.31, 9.31, 24.86], [12.42, 12.42, 24.86], [10.65, 7.76, 26.41], [7.97, 10.87, 26.41], [9.34, 12.38, 28.04], [12.32, 9.45, 27.86], [8.05, 7.55, 29.48], [11.03, 11.18, 29.59], [6.39, 6.66, 31.23], [10.01, 8.84, 31.09], [11.08, 6.54, 32.62], [4.83, 6.26, 53.06], [4.38, 7.61, 51.29], [5.28, 4.91, 51.29], [3.59, 3.78, 50.01], [7.32, 5.02, 50.01], [2.94, 5.63, 48.56], [6.72, 6.89, 48.56], [4.83, 6.26, 47.14], [6.07, 2.54, 47.14], [9.18, 5.64, 45.71], [5.45, 4.4, 45.71], [3.59, 3.78, 44.27], [7.31, 5.02, 44.27], [2.97, 5.64, 42.84], [6.69, 6.88, 42.84], [4.83, 6.26, 41.41], [6.07, 2.54, 41.41], [9.18, 5.64, 39.98], [5.45, 4.4, 39.98], [3.57, 3.79, 38.56], [7.33, 5.04, 38.58], [8.0, 3.2, 37.18], [6.76, 6.88, 37.12], [4.91, 6.21, 35.75], [6.09, 2.59, 35.85], [9.19, 5.69, 34.07], [5.56, 4.37, 34.3], [7.36, 4.81, 32.73], [12.28, 8.74, 53.06], [11.83, 10.1, 51.29], [0.32, 7.39, 51.29], [11.04, 6.26, 50.01], [2.35, 7.51, 50.01], [10.39, 8.12, 48.56], [1.75, 9.38, 48.56], [12.28, 8.75, 47.14], [1.1, 5.02, 47.14], [4.21, 8.13, 45.71], [0.48, 6.88, 45.71], [11.04, 6.26, 44.27], [2.35, 7.5, 44.27], [10.42, 8.13, 42.84], [1.72, 9.37, 42.84], [12.28, 8.75, 41.41], [1.1, 5.02, 41.41], [4.21, 8.13, 39.98], [0.48, 6.88, 39.98], [11.03, 6.28, 38.54], [2.35, 7.49, 38.52], [2.96, 5.62, 37.07], [1.73, 9.37, 37.1], [12.29, 8.75, 35.66], [1.08, 4.99, 35.61], [4.37, 8.06, 34.3], [0.52, 6.95, 34.16], [2.65, 7.0, 32.97], [2.34, 1.29, 53.06], [1.9, 2.65, 51.29], [2.8, 12.36, 51.29], [1.11, 11.23, 50.01], [4.83, 0.05, 50.01], [0.46, 0.67, 48.56], [4.24, 1.93, 48.56], [2.35, 1.3, 47.14], [3.59, 9.99, 47.14], [6.69, 0.67, 45.71], [2.97, 11.85, 45.71], [1.1, 11.23, 44.27], [4.83, 0.05, 44.27], [0.48, 0.67, 42.84], [4.21, 1.92, 42.84], [2.35, 1.3, 41.41], [3.59, 9.99, 41.41], [6.69, 0.67, 39.98], [2.97, 11.85, 39.98], [1.11, 11.19, 38.59], [4.81, 0.06, 38.58], [5.39, 10.62, 37.16], [4.17, 1.91, 37.17], [2.27, 1.23, 35.78], [3.6, 9.97, 35.67], [6.59, 0.76, 34.43], [2.9, 11.84, 34.29], [4.69, 0.57, 32.91], [9.79, 3.78, 53.06], [9.35, 5.13, 51.29], [10.25, 2.43, 51.29], [8.56, 1.3, 50.01], [12.28, 2.54, 50.01], [7.91, 3.15, 48.56], [11.69, 4.41, 48.56], [9.8, 3.78, 47.14], [11.04, 0.05, 47.14], [1.72, 3.16, 45.71], [10.42, 1.92, 45.71], [8.55, 1.3, 44.27], [12.28, 2.54, 44.27], [7.93, 3.16, 42.84], [11.66, 4.4, 42.84], [9.8, 3.78, 41.41], [11.04, 0.05, 41.41], [1.72, 3.16, 39.98], [10.42, 1.92, 39.98], [8.57, 1.3, 38.56], [12.27, 2.56, 38.57], [0.47, 0.64, 37.24], [11.67, 4.43, 37.12], [9.8, 3.85, 35.67], [11.07, 0.02, 35.78], [1.53, 2.97, 34.24], [10.85, 2.04, 34.56], [12.08, 2.47, 32.67], [7.31, 11.23, 53.06], [6.86, 0.16, 51.29], [7.77, 9.88, 51.29], [6.07, 8.75, 50.01], [9.8, 9.99, 50.01], [5.42, 10.6, 48.56], [9.2, 11.86, 48.56], [7.31, 11.23, 47.14], [8.55, 7.5, 47.14], [11.66, 10.61, 45.71], [7.93, 9.37, 45.71], [6.07, 8.75, 44.27], [9.8, 9.99, 44.27], [5.45, 10.61, 42.84], [9.18, 11.85, 42.84], [7.31, 11.23, 41.41], [8.55, 7.5, 41.41], [11.66, 10.61, 39.98], [7.93, 9.37, 39.98], [6.08, 8.74, 38.55], [9.79, 9.97, 38.54], [10.41, 8.12, 37.07], [9.14, 11.85, 37.13], [7.23, 11.26, 35.73], [8.56, 7.52, 35.6], [11.63, 10.59, 34.22], [7.81, 9.41, 34.22], [9.51, 10.67, 33.05]], "relaxed_positions_A": [[1.67, 4.45, 7.42], [6.7, 3.67, 9.45], [2.63, 5.71, 9.54], [4.74, 4.44, 10.91], [1.56, 1.75, 10.86], [3.12, 3.09, 12.43], [6.21, 6.25, 12.48], [4.44, 1.55, 14.0], [1.76, 4.66, 14.0], [3.1, 6.21, 15.55], [6.21, 3.1, 15.55], [1.55, 1.34, 17.1], [4.66, 4.87, 17.1], [6.21, 6.21, 18.66], [3.1, 3.1, 18.66], [1.34, 4.66, 20.21], [4.87, 1.55, 20.21], [6.21, 3.1, 21.76], [3.1, 6.21, 21.76], [4.66, 4.44, 23.31], [1.55, 1.76, 23.31], [3.1, 3.1, 24.86], [6.21, 6.21, 24.86], [4.44, 1.55, 26.41], [1.76, 4.66, 26.41], [3.11, 6.23, 27.95], [6.15, 3.2, 28.12], [1.81, 1.54, 29.45], [4.79, 5.22, 29.6], [0.23, 0.45, 31.1], [2.14, 4.29, 30.56], [3.66, 3.32, 33.02], [1.67, 10.66, 7.42], [6.7, 9.88, 9.45], [2.63, 11.92, 9.54], [4.74, 10.65, 10.91], [1.56, 7.95, 10.86], [3.12, 9.3, 12.43], [6.21, 0.04, 12.48], [4.44, 7.76, 14.0], [1.76, 10.87, 14.0], [3.1, 12.42, 15.55], [6.21, 9.31, 15.55], [1.55, 7.55, 17.1], [4.66, 11.08, 17.1], [6.21, 12.42, 18.66], [3.1, 9.31, 18.66], [1.34, 10.87, 20.21], [4.87, 7.76, 20.21], [6.21, 9.31, 21.76], [3.1, 12.42, 21.76], [4.66, 10.65, 23.31], [1.55, 7.97, 23.31], [3.1, 9.31, 24.86], [6.21, 12.42, 24.86], [4.44, 7.76, 26.41], [1.76, 10.87, 26.41], [3.16, 12.36, 27.94], [6.28, 9.24, 28.01], [1.32, 7.54, 29.31], [4.39, 10.75, 29.51], [12.32, 5.76, 30.47], [2.59, 9.22, 31.22], [5.97, 8.79, 32.74], [7.88, 4.45, 7.42], [0.49, 3.67, 9.45], [8.84, 5.71, 9.54], [10.95, 4.44, 10.91], [7.77, 1.75, 10.86], [9.33, 3.09, 12.43], [0.0, 6.25, 12.48], [10.65, 1.55, 14.0], [7.97, 4.66, 14.0], [9.31, 6.21, 15.55], [12.42, 3.1, 15.55], [7.76, 1.34, 17.1], [10.87, 4.87, 17.1], [12.42, 6.21, 18.66], [9.31, 3.1, 18.66], [7.55, 4.66, 20.21], [11.08, 1.55, 20.21], [12.42, 3.1, 21.76], [9.31, 6.21, 21.76], [10.87, 4.44, 23.31], [7.76, 1.76, 23.31], [9.31, 3.1, 24.86], [12.42, 6.21, 24.86], [10.65, 1.55, 26.41], [7.97, 4.66, 26.41], [9.49, 6.06, 27.96], [12.42, 3.06, 27.94], [7.68, 1.3, 29.64], [10.53, 4.32, 29.47], [5.72, 0.11, 30.64], [8.03, 1.89, 32.53], [1.14, 11.16, 32.75], [7.88, 10.66, 7.42], [0.49, 9.88, 9.45], [8.84, 11.92, 9.54], [10.95, 10.65, 10.91], [7.77, 7.95, 10.86], [9.33, 9.3, 12.43], [0.0, 0.04, 12.48], [10.65, 7.76, 14.0], [7.97, 10.87, 14.0], [9.31, 12.42, 15.55], [12.42, 9.31, 15.55], [7.76, 7.55, 17.1], [10.87, 11.08, 17.1], [12.42, 12.42, 18.66], [9.31, 9.31, 18.66], [7.55, 10.87, 20.21], [11.08, 7.76, 20.21], [12.42, 9.31, 21.76], [9.31, 12.42, 21.76], [10.87, 10.65, 23.31], [7.76, 7.97, 23.31], [9.31, 9.31, 24.86], [12.42, 12.42, 24.86], [10.65, 7.76, 26.41], [7.97, 10.87, 26.41], [9.33, 12.37, 28.03], [12.31, 9.46, 27.87], [8.03, 7.55, 29.48], [11.03, 11.19, 29.59], [6.38, 6.67, 31.23], [10.02, 8.83, 31.06], [11.07, 6.55, 32.62], [4.82, 6.25, 53.07], [4.38, 7.61, 51.3], [5.28, 4.9, 51.3], [3.59, 3.78, 50.02], [7.31, 5.02, 50.02], [2.94, 5.63, 48.57], [6.72, 6.89, 48.57], [4.83, 6.26, 47.15], [6.07, 2.53, 47.15], [9.17, 5.64, 45.72], [5.45, 4.39, 45.72], [3.58, 3.77, 44.29], [7.31, 5.02, 44.29], [2.96, 5.64, 42.85], [6.69, 6.88, 42.85], [4.83, 6.26, 41.42], [6.07, 2.53, 41.42], [9.17, 5.64, 39.99], [5.45, 4.39, 39.99], [3.56, 3.78, 38.57], [7.33, 5.03, 38.59], [7.99, 3.19, 37.19], [6.75, 6.87, 37.13], [4.9, 6.2, 35.76], [6.1, 2.57, 35.85], [9.18, 5.69, 34.08], [5.55, 4.36, 34.31], [7.35, 4.81, 32.75], [12.27, 8.74, 53.07], [11.83, 10.09, 51.3], [0.31, 7.39, 51.3], [11.04, 6.26, 50.02], [2.35, 7.5, 50.02], [10.39, 8.11, 48.57], [1.75, 9.37, 48.57], [12.28, 8.74, 47.15], [1.1, 5.02, 47.15], [4.2, 8.12, 45.72], [0.48, 6.88, 45.72], [11.03, 6.26, 44.29], [2.34, 7.5, 44.29], [10.41, 8.12, 42.85], [1.72, 9.36, 42.85], [12.28, 8.74, 41.42], [1.1, 5.02, 41.42], [4.2, 8.12, 39.99], [0.48, 6.88, 39.99], [11.03, 6.27, 38.55], [2.34, 7.49, 38.53], [2.95, 5.62, 37.08], [1.72, 9.37, 37.11], [12.29, 8.74, 35.67], [1.07, 4.98, 35.62], [4.34, 8.05, 34.31], [0.51, 6.94, 34.17], [2.63, 7.02, 32.96], [2.34, 1.29, 53.07], [1.89, 2.64, 51.3], [2.8, 12.36, 51.3], [1.1, 11.23, 50.02], [4.83, 0.05, 50.02], [0.45, 0.66, 48.57], [4.23, 1.92, 48.57], [2.34, 1.29, 47.15], [3.58, 9.98, 47.15], [6.69, 0.67, 45.72], [2.96, 11.85, 45.72], [1.1, 11.22, 44.29], [4.83, 0.05, 44.29], [0.48, 0.67, 42.85], [4.2, 1.91, 42.85], [2.34, 1.29, 41.42], [3.58, 9.98, 41.42], [6.69, 0.67, 39.99], [2.96, 11.85, 39.99], [1.11, 11.19, 38.59], [4.81, 0.05, 38.59], [5.39, 10.61, 37.16], [4.17, 1.9, 37.17], [2.27, 1.22, 35.79], [3.59, 9.96, 35.68], [6.6, 0.75, 34.42], [2.89, 11.84, 34.3], [4.69, 0.55, 32.92], [9.79, 3.77, 53.07], [9.34, 5.13, 51.3], [10.25, 2.42, 51.3], [8.55, 1.29, 50.02], [12.28, 2.53, 50.02], [7.9, 3.14, 48.57], [11.68, 4.4, 48.57], [9.79, 3.77, 47.15], [11.03, 0.05, 47.15], [1.72, 3.15, 45.72], [10.41, 1.91, 45.72], [8.55, 1.29, 44.29], [12.28, 2.53, 44.29], [7.93, 3.15, 42.85], [11.65, 4.39, 42.85], [9.79, 3.77, 41.42], [11.03, 0.05, 41.42], [1.72, 3.15, 39.99], [10.41, 1.91, 39.99], [8.56, 1.29, 38.57], [12.27, 2.55, 38.58], [0.46, 0.64, 37.24], [11.67, 4.42, 37.13], [9.79, 3.85, 35.67], [11.06, 0.02, 35.77], [1.57, 2.97, 34.27], [10.8, 2.03, 34.56], [12.1, 2.48, 32.69], [7.31, 11.22, 53.07], [6.86, 0.16, 51.3], [7.76, 9.87, 51.3], [6.07, 8.74, 50.02], [9.8, 9.98, 50.02], [5.42, 10.59, 48.57], [9.2, 11.85, 48.57], [7.31, 11.22, 47.15], [8.55, 7.5, 47.15], [11.65, 10.6, 45.72], [7.93, 9.36, 45.72], [6.07, 8.74, 44.29], [9.79, 9.98, 44.29], [5.45, 10.6, 42.85], [9.17, 11.85, 42.85], [7.31, 11.22, 41.42], [8.55, 7.5, 41.42], [11.65, 10.6, 39.99], [7.93, 9.36, 39.99], [6.07, 8.74, 38.56], [9.79, 9.97, 38.55], [10.41, 8.11, 37.07], [9.13, 11.84, 37.14], [7.22, 11.26, 35.73], [8.55, 7.52, 35.62], [11.61, 10.58, 34.23], [7.8, 9.4, 34.23], [9.5, 10.62, 33.04]], "largest_force_eV_per_A": 0.045}, "notes_on_the_results": {"warnings": ["The slab of CuInTe₂ carries a field, by which its levels are put 0.14 eV higher at the interface than in its middle. The values are less sure for that.", "CuInTe₂'s bare levels, and so the dipole, are those of its partly filled plane, and may be far from a real surface's. So may the line-up, where the crystals hardly bond.", "BeTe's bare levels, and so the dipole, are those of its partly filled plane, and may be far from a real surface's. So may the line-up, where the crystals hardly bond.", "The joined cell has next to no gap in r²SCAN, so the offsets depend on how the states there are filled.", "The joined cell has rearranged, moving an atom of Te in CuInTe₂ by 3.7 Å, and another search could end elsewhere.", "The crystals have begun to react or mix, and the values include that. These atoms have lost at least half of their shortest bonds to their own crystal, and are bonded to the other: 1 Te of CuInTe₂ (from Cu to Be), 1 Te of CuInTe₂ (from In to Be) and 1 In of CuInTe₂ (from Te to Be)."]}, "run_times": ["structure search with the learned potential PET-MAD and D3 (268 atoms): 832 s on 16 vCPUs (AMD EPYC).", "r²SCAN+rVV10 potentials and edges of a bulk crystal in our DFT code, 2 runs (2 to 8 atoms): 4 to 7 s each on 16 vCPUs (AMD EPYC).", "HSE06 band edges of a bulk crystal in our DFT code, 2 runs (2 to 8 atoms): 6 to 14 s each on 16 vCPUs (AMD EPYC, Intel Xeon).", "r²SCAN+rVV10 relaxation of a slab in our DFT code, 5 runs (128 to 268 atoms): 301 to 3,134 s each on 16 vCPUs (Intel Xeon).", "r²SCAN+rVV10 single point of a slab in our DFT code, 4 runs (128 to 268 atoms): 126 to 1,466 s each on 16 vCPUs (Intel Xeon).", "r²SCAN+rVV10 single point of a slab in our DFT code (268 atoms): 610 s on 60 vCPUs (Intel Xeon).", "r²SCAN+rVV10 single point of a slab in our DFT code, with no result as it stopped with an error, 2 runs: 610 to 616 s each on 16 vCPUs (Intel Xeon)."]}